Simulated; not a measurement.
{"material": "I4/mcm FeSn₂(100) on R-3m RbTbSe₂(10-11)", "family": "metals on semiconductors and insulators", "design": {"substrate": "RbTbSe2", "film": "FeSn2", "fit": 1}, "method": "One abrupt interface between two stoichiometric slabs in vacuum, at 0 K, with the film strained to the substrate. Indices are on the axes of each space group's standard setting. Each crystal was relaxed beforehand in r²SCAN+rVV10 in VASP. The learned potential PET-MAD ranked its faces and endings, and with D3 chose the arrangement, and but for magnetic metals and some other magnets set the film's thinning and inner displacements and each slab's far face, which DFT holds as they are. r²SCAN+rVV10 in our DFT code (PAW, 480 eV, dipole correction) relaxed up to 6 Å on each side of the interface, and the same atoms of each slab alone, for up to three pairs of endings. The values are those of the pair with the highest work of separation less the cost of its two cuts, which is the potential's less what the bare slabs gain in DFT. Band edges are those of the unstrained bulk crystals in HSE06, plus any spin–orbit shift from r²SCAN in VASP, lined up by the atoms' potentials in each slab's middle, and followed to the interface along any field there.", "check_against_measurements": {"summary": "The barriers were compared with published measurements on 249 pairs, whatever face was measured and with a pair's two barriers related by its measured gap, and were 0.45 eV off for electrons and 0.53 for holes (root mean square), with the largest misses on wide gaps. Their differences between two substrates under one metal beat predicting none, though for electrons only narrowly without the gaps of over 5 eV, but those between two metals on one substrate didn't: they were 0.44 eV off against 0.38, though 70% of those measured at 0.2 eV or more had the right sign. The works were compared with those of 62 pairs, mostly from liquid drops on ceramics or glass and then raised by 28% (the median by which the solid metals' calculated surface energies exceed their liquids' measured surface tensions), and were 0.76 J/m² too high on average, most of all on nitrides, SiC and diamond, and their differences were worse than predicting none (1.04 against 0.54 J/m²). The dipole is unchecked. Where two metals' barriers were calculated to differ by 0.65 eV or more, the measured difference was typically a third of that, so a ranking of metals is the calculation's, and may not hold in real contacts. The 25 electron barriers that were calculated at 0.6 eV or less, with 1.5 eV or more for holes, were 0.5 eV too low on average. About a fifth of the library was added after this comparison: most of its magnets, ordered alloys and semimetals, every crystal of over 24 atoms, and those with Pr, Nd or a noble gas. Eleven electron barriers with those metals, seven of them Cr's, were then 0.77 eV off, or 0.43 without Cr on BN, which was 2.2 eV too low. Three more were stopped unfinished.", "properties": {"electron barrier": {"bar": "missed, with an error in a change of substrate of 0.63 eV, against a bar of 0.40 and 1.31 for predicting no change", "least_change_taken_as_resolved": "0.65 eV"}, "hole barrier": {"bar": "missed, with an error in a change of substrate of 0.80 eV, against a bar of 0.40 and 1.71 for predicting no change", "least_change_taken_as_resolved": "0.8 eV"}}, "failed": {"a barrier's change between two metals on one substrate": "an error of 0.44 eV, against a bar of 0.40 and 0.38 for predicting no change", "work of separation": "an error in a change of 1.04 J/m², against a bar of 0.45 and 0.54 for predicting no change"}}, "known_limit": "Against measurements of liquid metals on crystals with a gap, this method's works of separation did worse than predicting no change. They are those of ideal, clean faces, and can be many times the measured ones, above all on diamond, SiC and nitrides. Where our DFT code holds a lanthanide's 4f shell in the core, it uses pslibrary's PAW files with an added f projector. That projector was set by agreement with VASP, so a repeat in VASP isn't wholly independent.", "warnings": ["r²SCAN often makes a magnetic metal's moments too large, as it may FeSn₂'s.", "The 4f electrons of Tb are held in the core, as for a trivalent atom, by pslibrary's PAW files with an added f projector that was set by agreement with VASP.", "Nothing tests how far the two crystals would react in time, or whether this interface could be grown. Other faces, endings or oxygen contents can give very different values."], "caution": "Some of these results are doubtful; see the notes after them.", "substrate": {"formula": "RbTbSe2", "space_group": "R-3m", "lattice_lengths_A": [4.215, 4.215, 23.7], "face": "(10-11)", "cells_in_the_ending": 2, "outer_planes_before_relaxing": "Rb, Se₂ at 0.8 Å, Tb₂ at 1.8 Å, Se₂ at 2.8 Å", "on_the_relaxed_bare_face": "each element's outermost atom lies at a depth of 0.0 Å for Rb, 1.0 Å for Se and 2.2 Å for Tb", "hse06_gap_eV": 2.54, "r2scan_rvv10_gap_without_spin_orbit_coupling_eV": 2.22, "spin_orbit_coupling_included": true, "bare_ionisation_energy_eV": 4.48, "bare_electron_affinity_eV": 1.94}, "film": {"formula": "FeSn2", "space_group": "I4/mcm", "lattice_lengths_A": [6.555, 6.555, 5.298], "face": "(100)", "cells_in_the_ending": 1, "outer_planes_before_relaxing": "Fe₂, Sn₂ at 1.1 Å, Sn₂ at 2.2 Å", "on_the_relaxed_bare_face": "each element's outermost atom lies at a depth of 0.0 Å for Fe and 0.6 Å for Sn", "space_group_note": "The group is that without the spins. The cell was relaxed in a magnetic order of lower symmetry.", "note": "The lattice lengths are the unstrained crystal's, and the bare levels the strained film's.", "bare_work_function_eV": 4.01}, "fit": "2 cells of FeSn₂(100) on 2 of RbTbSe₂(10-11), with [011] along [01-1-1], in 67.4 Å² and 88 atoms; the film is strained by +1.1% and −4.0% in the plane and +1.6% along its normal", "values": {"electron_barrier_eV": 0.67, "hole_barrier_eV": 1.87, "work_of_separation_J_per_m2": 0.89, "shortest_distance_across_A": 2.44, "interface_dipole_eV": 1.4}, "standard_errors": {}, "definitions": {"electron_barrier_eV": "The substrate's conduction edge less the Fermi level.", "hole_barrier_eV": "The Fermi level less the substrate's valence edge.", "work_of_separation_J_per_m2": "The energy to part the interface into two relaxed slabs, with the film still strained.", "shortest_distance_across_A": "The shortest distance between an atom of the substrate and one of the film.", "interface_dipole_eV": "How far joining raises the film's levels against the substrate's, from where a common vacuum level puts them."}, "search": ["the learned potential PET-MAD, with D3's dispersion, relaxed 30 placings of 3 pairs of endings, and has a work of separation of 1.30 J/m² for this one", "RbTbSe₂(10-11) is made neutral by a partly filled outer plane, and ends, before relaxing and in 2 cells of its face, in Rb, Se₂ at 0.8 Å, Tb₂ at 1.8 Å, Se₂ at 2.8 Å", "FeSn₂ ends, before relaxing and in one cell of its face, in Fe₂, Sn₂ at 1.1 Å, Sn₂ at 2.2 Å", "the potential has no spin, and was given Y in place of Tb and Cr in place of Fe", "in the search, magnetic FeSn₂ kept its bulk's structure throughout"], "other_endings": ["in the same DFT with FeSn₂ ending in Sn₂, Fe₂ at 1.1 Å, Sn₂ at 2.1 Å, which ranks 0.34 J/m² behind: electron barrier 0.95 eV, hole barrier 1.59 eV, dipole +1.60 eV and work of separation 0.48 J/m², with a bare work function of 4.49 eV for FeSn₂ and Sn–Se nearest across (its joined cell's furthest atom, of Sn, moved 1.63 Å; less sure, for a rearranged joined cell)", "in the same DFT with FeSn₂ ending in Sn₂, Sn₂ at 1.2 Å, Fe₂ at 2.2 Å, which ranks 0.69 J/m² behind: electron barrier 1.01 eV, hole barrier 1.53 eV, dipole +1.56 eV and work of separation 0.35 J/m², with a bare work function of 4.51 eV for FeSn₂ and Sn–Se nearest across (its joined cell's furthest atom, of Rb, moved 0.49 Å)"], "bonding": "shortest distance across 2.44 Å (Fe–Se, the film's atom first); contacts within 1.17 times their covalent radii and 0.7 Å of both atoms' shortest: Fe–Se 5.9 per nm² at 2.44–2.61 Å, Fe–Tb 3.0 per nm² at 3.22–3.52 Å, Sn–Rb 4.5 per nm² at 3.29–3.71 Å, Sn–Tb 3.0 per nm² at 3.33–3.83 Å, Fe–Rb 1.5 per nm² at 3.50 Å", "magnetism": ["bulk FeSn₂ is antiferromagnetic, with 2.4 µB on Fe, which came lowest from 7 collinear starts in VASP's r²SCAN before it was relaxed, by 20 meV for each magnetic atom; longer and non-collinear orders weren't tried, and the real crystal's may differ", "in our DFT code's spheres, which differ from VASP's, its magnetic atoms nearest the interface have 2.7 to 2.8 µB on Fe, against 2.8 µB on Fe at the bare face; inside the slab they have 2.4 to 2.5 µB on Fe", "FeSn₂'s cells are counted as magnetic ones, and its slab's moments needn't cancel", "with spins started as in the bulk, the joined cell has 1.6 µB, and its parts 2.9"], "moments_of_the_structures_atoms_bohr_magnetons": [-0.0, -0.0, -0.0, -0.0, -0.0, -0.0, 0.0, -0.0, -0.0, -0.0, -0.0, -0.0, -0.0, -0.0, -0.0, -0.0, -0.0, -0.0, 0.0, -0.0, -0.0, -0.0, 0.0, -0.0, -0.0, 0.0, -0.0, -0.0, -0.0, -0.0, -0.0, 0.0, 0.0, -0.01, 0.0, -0.02, -0.04, 0.04, 0.02, -0.01, 0.05, 0.05, 0.02, 0.02, -2.49, -2.5, 0.01, 0.02, -0.0, -0.0, 2.44, 2.45, 0.0, 0.0, -0.01, -0.01, -2.55, -2.54, -0.0, -0.01, -0.01, 0.0, 2.7, 2.73, 0.05, 0.05, 0.02, 0.02, -2.49, -2.5, 0.02, 0.02, -0.0, -0.0, 2.46, 2.44, 0.0, 0.0, 0.01, 0.0, -2.46, -2.47, -0.0, -0.0, 0.01, 0.02, 2.78, 2.75], "structure": {"cell_A": [[-2.108, 7.993, 0.0], [-8.43, 0.0, 0.0], [0.0, 0.0, 44.8]], "symbols": "Rb Se Se Tb Tb Se Se Rb Rb Se Se Tb Tb Se Se Rb Rb Se Se Tb Tb Se Se Rb Rb Se Se Tb Tb Se Se Rb Rb Se Se Tb Tb Se Se Rb Sn Sn Sn Sn Fe Fe Sn Sn Sn Sn Fe Fe Sn Sn Sn Sn Fe Fe Sn Sn Sn Sn Fe Fe Sn Sn Sn Sn Fe Fe Sn Sn Sn Sn Fe Fe Sn Sn Sn Sn Fe Fe Sn Sn Sn Sn Fe Fe", "substrate_atoms": 40, "positions_from_the_learned_potential_A": [[-4.24, 5.52, 6.77], [-2.13, 7.86, 7.79], [-6.29, 7.92, 7.75], [-6.34, 1.26, 8.93], [-2.09, 1.31, 8.97], [-4.23, 3.2, 9.67], [-8.42, 3.13, 9.72], [-2.05, 5.7, 10.43], [-6.38, 5.72, 10.41], [-6.31, 0.28, 11.51], [-2.12, 0.28, 11.52], [-4.22, 2.09, 12.38], [-8.43, 2.07, 12.38], [-2.11, 3.78, 13.34], [-6.32, 3.78, 13.34], [-8.43, 6.33, 14.18], [-4.22, 6.33, 14.18], [-4.22, 0.88, 15.02], [-8.43, 0.88, 15.02], [-2.11, 2.61, 15.98], [-6.32, 2.61, 15.98], [-8.43, 4.34, 16.95], [-4.22, 4.34, 16.95], [-6.32, 6.88, 17.79], [-2.11, 6.88, 17.79], [-2.11, 1.43, 18.63], [-6.32, 1.43, 18.63], [-8.46, 3.16, 19.57], [-4.18, 3.14, 19.6], [-6.3, 4.87, 20.5], [-2.12, 4.8, 20.74], [-4.24, 7.39, 21.64], [-8.4, 7.29, 21.07], [-8.42, 1.9, 22.08], [-4.24, 1.9, 22.27], [-6.29, 3.68, 23.05], [-2.04, 3.4, 23.42], [-4.36, 5.38, 24.28], [-8.35, 5.1, 24.27], [-6.65, 0.25, 24.09], [-8.93, 5.59, 38.03], [-3.77, 4.88, 38.03], [-1.14, 2.88, 36.84], [-3.13, 7.59, 36.84], [-3.72, 3.23, 35.77], [-2.14, 5.23, 35.77], [-7.99, 4.88, 34.7], [-4.71, 5.59, 34.7], [-2.08, 3.59, 33.51], [-2.19, 6.88, 33.51], [-7.93, 3.23, 32.44], [-1.08, 1.24, 32.44], [-8.93, 5.59, 31.37], [-3.77, 4.88, 31.37], [-1.14, 2.88, 30.18], [-3.13, 7.59, 30.18], [-3.72, 3.23, 29.11], [-2.14, 5.23, 29.11], [-7.99, 4.88, 28.04], [-4.71, 5.59, 28.04], [-2.08, 3.59, 26.85], [-2.19, 6.88, 26.85], [-7.93, 3.23, 25.78], [-1.08, 1.24, 25.78], [-3.66, 1.59, 38.03], [-6.94, 0.88, 38.03], [-6.41, 6.88, 36.84], [-6.29, 3.59, 36.84], [-8.98, 7.23, 35.77], [-5.3, 1.24, 35.77], [-2.72, 0.88, 34.7], [-7.87, 1.59, 34.7], [-7.35, 7.59, 33.51], [-5.36, 2.88, 33.51], [-4.77, 7.23, 32.44], [-6.35, 5.23, 32.44], [-3.66, 1.59, 31.37], [-6.94, 0.88, 31.37], [-6.41, 6.88, 30.18], [-6.29, 3.59, 30.18], [-8.98, 7.23, 29.11], [-5.3, 1.24, 29.11], [-2.72, 0.88, 28.04], [-7.87, 1.59, 28.04], [-7.35, 7.59, 26.85], [-5.36, 2.88, 26.85], [-4.77, 7.23, 25.78], [-6.35, 5.23, 25.78]], "relaxed_positions_A": [[-4.24, 5.52, 6.77], [-2.13, 7.86, 7.79], [-6.29, 7.92, 7.75], [-6.34, 1.26, 8.93], [-2.09, 1.31, 8.97], [-4.23, 3.2, 9.67], [-8.42, 3.13, 9.72], [-2.05, 5.7, 10.43], [-6.38, 5.72, 10.41], [-6.31, 0.28, 11.51], [-2.12, 0.28, 11.52], [-4.22, 2.09, 12.38], [-8.43, 2.07, 12.38], [-2.11, 3.78, 13.34], [-6.32, 3.78, 13.34], [-8.43, 6.33, 14.18], [-4.22, 6.33, 14.18], [-4.22, 0.88, 15.02], [-8.43, 0.88, 15.02], [-2.11, 2.61, 15.98], [-6.32, 2.61, 15.98], [-8.43, 4.34, 16.95], [-4.22, 4.34, 16.95], [-6.32, 6.88, 17.79], [-2.11, 6.88, 17.79], [-2.11, 1.43, 18.63], [-6.32, 1.43, 18.63], [-8.46, 3.16, 19.58], [-4.18, 3.14, 19.61], [-6.3, 4.9, 20.48], [-2.13, 4.81, 20.72], [-4.22, 7.44, 21.57], [-8.41, 7.33, 21.13], [-8.42, 1.95, 22.13], [-4.26, 1.93, 22.27], [-6.3, 3.75, 23.03], [-2.07, 3.44, 23.43], [-4.43, 5.52, 24.21], [-8.37, 5.13, 24.26], [-6.66, 0.29, 24.19], [-8.86, 5.59, 38.1], [-3.71, 4.88, 38.1], [-1.08, 2.88, 36.92], [-3.07, 7.59, 36.92], [-3.65, 3.23, 35.84], [-2.07, 5.23, 35.84], [-7.93, 4.88, 34.77], [-4.65, 5.59, 34.77], [-2.02, 3.59, 33.59], [-2.13, 6.88, 33.59], [-7.87, 3.23, 32.51], [-1.02, 1.24, 32.51], [-8.86, 5.59, 31.44], [-3.71, 4.88, 31.44], [-1.05, 2.86, 30.23], [-3.09, 7.6, 30.24], [-3.66, 3.22, 29.17], [-2.09, 5.23, 29.16], [-8.01, 4.89, 28.1], [-4.69, 5.5, 28.1], [-2.29, 3.55, 26.75], [-2.11, 6.87, 26.94], [-8.04, 3.34, 25.95], [-1.01, 1.34, 26.04], [-3.6, 1.59, 38.1], [-6.87, 0.88, 38.1], [-6.35, 6.88, 36.92], [-6.23, 3.59, 36.92], [-8.92, 7.23, 35.84], [-5.24, 1.24, 35.84], [-2.66, 0.88, 34.77], [-7.81, 1.59, 34.77], [-7.28, 7.59, 33.59], [-5.29, 2.88, 33.59], [-4.71, 7.23, 32.51], [-6.29, 5.23, 32.51], [-3.6, 1.59, 31.44], [-6.87, 0.88, 31.44], [-6.34, 6.85, 30.25], [-6.24, 3.6, 30.22], [-8.93, 7.23, 29.21], [-5.24, 1.24, 29.21], [-2.64, 0.9, 28.15], [-7.72, 1.63, 28.06], [-7.17, 7.65, 27.0], [-5.28, 2.77, 26.59], [-4.61, 7.19, 25.99], [-6.34, 5.2, 25.9]], "largest_force_eV_per_A": 0.068}, "notes_on_the_results": {"warnings": ["RbTbSe₂'s bare levels, and so the dipole, are those of its partly filled plane, and may be far from a real surface's. So may the line-up, where the crystals hardly bond.", "The joined cell has rearranged, moving an atom of Rb in RbTbSe₂ by 2.6 Å, and another search could end elsewhere."]}, "run_times": ["structure search with the learned potential PET-MAD and D3 (88 atoms): 201 s on 16 vCPUs (AMD EPYC).", "r²SCAN+rVV10 potentials and edges of a bulk crystal in our DFT code (4 atoms): 6 s on 16 vCPUs (AMD EPYC).", "HSE06 band edges of a bulk crystal in our DFT code (4 atoms): 34 s on 16 vCPUs (AMD EPYC).", "r²SCAN+rVV10 relaxation of a slab in our DFT code, 9 runs (40 to 88 atoms): 72 to 4,171 s each on 16 vCPUs (Intel Xeon).", "r²SCAN+rVV10 single point of a slab in our DFT code, 3 runs (88 atoms): 314 to 763 s each on 60 vCPUs (AMD EPYC, Intel Xeon).", "r²SCAN+rVV10 single point of a slab in our DFT code, 4 runs (40 to 48 atoms): 81 to 557 s each on 16 vCPUs (Intel Xeon)."]}